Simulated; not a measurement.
{"property": "segregation of a dopant, solute or vacancy to a planar fault", "host": "Si", "host_structure": "diamond-cubic", "fault": "coherent twin boundary on (1 1 1)", "guest": "interstitial Ag, at a charge of +1", "series": ["Interstitials at the coherent twin boundary on (1 1 1) in diamond-cubic Si"], "definition": "A segregation energy is that of the cell with the guest at a site, less that with it at the reference, 9.0 Å from the fault's middle. A negative one means that the fault binds the guest. The cell has a uniform background of opposite charge, and no free carriers. The record is for this charge alone, which needn't be the stable one.", "method": "r²SCAN in VASP 6.6.1, with plane waves and PAW, in a fixed periodic cell of 288 sites, in which the faults lie 19 Å apart and the guest 13.3 Å from its images. The learned potential PET-MAD, which knows no charge, relaxed 18 starts, in the empty spheres and bonds near the fault and far from it. r²SCAN relaxed every atom from 16 starts, among them the potential's lowest forms, shaken and without symmetry. It took the PAW files Si and Ag, and our own optimiser moved the atoms. Any Bader charges are critic2's, on VASP's grid, and any moments are within the PAW spheres. The plane waves had a cutoff of 350 eV, with Gaussian smearing of 0.01 eV, and energies are taken to zero width. The k-mesh was 2×2×1, shifted off Γ. Each final structure was run with and without spin, unless it had closed shells and a gap of over 0.4 eV, and the lower state kept. HSE06 and PBEsol repeated the main sites as single points on r²SCAN's structures, at 350 and 350 eV. The structures were scaled by 0.999 for PBEsol, which brings the pure host to that functional's own volume. HSE06 began from r²SCAN's spin, at the one k-point (¼, ¼, ¼) and with a coarser grid for the orbitals, and its energies add r²SCAN's change from those to its own mesh and grid. There is no spin–orbit coupling, and no vibration or temperature. Neighbours are listed out to 2.87 Å, or to 1.22 times the nearest one's distance if that is more. The clean fault's and the perfect crystal's values are from smaller cells, with their own meshes and cutoffs. VASP's warning BRMIX is harmless where it comes from starting a charged cell with neutral atoms' densities.", "known_errors": "No segregation energy has been checked against a measurement. Wider or longer cells moved ten guests' energies by 0.003 eV (3%) on average, and at most by 0.019. A search with about three times the starts, and harder shakes, changed one of 32 cases drawn at random by over 0.01 eV: an interstitial H, by 0.08. None of those guests had a lone pair. Any checks and tests that are quoted were made in another program, our DFT code, on like cells. On 33 cases in semiconductors, the two programs' segregation energies differed on average by 0.005 eV (2%) in r²SCAN and 0.004 (2%) in HSE06, and at most by 0.04 of 1.5 eV.", "segregation_energy_on_the_lowest_site_found_in_the_fault's_own_layers_eV": {"r2SCAN": -0.217, "HSE06": -0.241, "PBEsol": -0.187}, "agreement": "The methods agree on the sign. They span 0.054, or 25% of their mean size.", "sites": [{"height_ang": 0.0, "segregation_energy_eV": {"r2SCAN": -0.217, "HSE06": -0.241, "PBEsol": -0.187}, "r2SCAN": {"neighbours_ang": "6 Si at 2.606, 6 Si at 3.011", "bader_charge_e": 0.1, "gap_on_a_mesh_that_misses_the_band_edges_eV": 0.62}}, {"height_ang": 2.79, "segregation_energy_eV": {"r2SCAN": -0.018}, "r2SCAN": {"neighbours_ang": "1 Si at 2.481, 3 Si at 2.500, 3 Si at 2.763, 3 Si at 2.798", "bader_charge_e": 0.0, "gap_on_a_mesh_that_misses_the_band_edges_eV": 0.78}}, {"height_ang": -3.55, "segregation_energy_eV": {"r2SCAN": -0.018}, "r2SCAN": {"neighbours_ang": "3 Si at 2.493, 1 Si at 2.504, 3 Si at 2.774, 3 Si at 2.781", "bader_charge_e": 0.0, "gap_on_a_mesh_that_misses_the_band_edges_eV": 0.78}}, {"height_ang": -9.04, "role": "the reference", "stands_at_eV": 0.0, "r2SCAN": {"neighbours_ang": "4 Si at 2.496, 3 Si at 2.775, 3 Si at 2.781", "bader_charge_e": 0.0, "gap_on_a_mesh_that_misses_the_band_edges_eV": 0.8}}], "clean_fault_r2SCAN": {"energy_mJ_per_m2": 19.0, "expansion_along_the_normal_ang": 0.017, "volume_for_each_site_ang3": 20.14}, "perfect_crystal_r2SCAN": {"space_group": "Fd-3m (227)", "unstrained_cell_to_which_the_indices_refer": {"a_ang": 5.44, "b_ang": 5.44, "c_ang": 5.44, "alpha": 90.0, "beta": 90.0, "gamma": 90.0}, "bulk_modulus_at_fixed_shape_and_sites_GPa": 98, "unstrained_gap_on_its_own_denser_mesh_eV": 0.78}, "structures_r2SCAN": {"about": "The atoms are those nearest the guest, in Å from it, with z along the fault's normal.", "cell_ang": [[11.54, -6.663, 0.0], [0.0, 13.325, 0.0], [0.0, 0.0, 37.723]], "at_a_height_of_0.0_ang": ["Ag 0.000 0.000 0.000", "Si -1.990 -1.147 1.230", "Si 1.990 -1.148 1.230", "Si -1.990 -1.149 -1.231", "Si 0.000 2.299 -1.230", "Si 0.000 2.299 1.229", "Si 1.990 -1.149 -1.230", "Si 0.000 -2.242 2.007", "Si 1.943 1.122 -2.007", "Si 1.943 1.124 2.007", "Si 0.000 -2.244 -2.008", "Si -1.943 1.122 -2.007", "Si -1.943 1.124 2.007"], "at_the_reference": ["Ag 0.000 0.000 0.000", "Si -2.034 -1.175 0.838", "Si 0.002 2.351 0.837", "Si 0.003 0.001 -2.496", "Si 2.038 -1.174 0.837", "Si -1.961 -1.133 -1.600", "Si 0.003 2.269 -1.600", "Si 1.967 -1.133 -1.600", "Si -1.959 1.133 1.614", "Si 0.002 -2.264 1.614", "Si 1.963 1.133 1.614"]}, "run_times": ["r²SCAN relaxation of the perfect crystal, in VASP (2 atoms): 40 s on 16 vCPUs (AMD EPYC).", "r²SCAN relaxation of a fault, with single points of it and of the perfect crystal, in VASP (24 atoms): 175 s on 32 vCPUs (Intel Xeon).", "a search of a guest's sites and forms on the learned potential PET-MAD (288 atoms): 284 s on 16 vCPUs (AMD EPYC).", "r²SCAN runs of the wide cell without a guest, in VASP, 2 runs (288 atoms): 962 to 2,987 s each on 32 vCPUs (AMD EPYC).", "r²SCAN relaxation and single point of a guest at one site, in VASP, 16 runs (289 atoms): 2,682 to 9,224 s each on 32 vCPUs (AMD EPYC, Intel Xeon).", "HSE06 single points on r²SCAN's structures, in VASP, 2 runs (289 atoms): 3,849 to 6,577 s each on 32 vCPUs (AMD EPYC).", "PBEsol search for the perfect crystal's volume, in VASP (2 atoms): 10 s on 16 vCPUs (Intel Xeon).", "PBEsol single points on r²SCAN's structures, in VASP, 2 runs (289 atoms): 465 to 1,797 s each on 32 vCPUs (AMD EPYC, Intel Xeon)."]}